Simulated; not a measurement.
{"property": "how strain changes a point defect's energies", "host": "monoclinic HfO2", "formula": "HfO2", "defect": "Lu on a site of Hf paired with Nb on a site of Hf", "symbol": "Lu_Hf–Nb_Hf", "method": "Plane-wave PAW DFT in our DFT code, in a supercell of 144 sites with one k-point away from Γ, Gaussian smearing of 0.01 eV and no symmetry, at 0 K and without vibrations, dispersion or spin–orbit coupling. Each charge starts from its own lowest site, structure and spin, which a search of many sites, rebonded shapes and random moves had found in r²SCAN and HSE06, without strain and with an older build. HSE06 relaxed the atoms to 0.005 eV/Å without strain, and to 0.01 at each strain of the series. DD-r²SCAN, r²SCAN and HSEsol each moved the atoms again, without strain. Each method has its own lattice and elastic constants, and its cutoff's middle is 510 eV in HSE06, 570 eV in DD-r²SCAN, 570 eV in r²SCAN and 570 eV in HSEsol. DD-r²SCAN is a dielectric-dependent global hybrid on r²SCAN, whose 22.0% of exact exchange is the inverse of r²SCAN's optical permittivity. Each relaxed cell was searched for lower electronic states, with an open shell's net spin held. A strained one starts from the unstrained structure and magnetic order, so another form may come lower under strain. Dipoles come from the stress less the perfect supercell's, averaged over the defect's own symmetry. Charged formation energies have Kumagai and Oba's correction, with r²SCAN's static permittivity and its slope in the strain. Their dipoles take the band edge's own slope, in place of the program's estimated offset.", "known_error": "Against measurements, and as a share of their mean size, HSE06 missed the volumes of 12 dopants in Si, Ge, GaAs and diamond by 20% on average, the pressure shifts of 16 levels in Si, Ge, GaAs and InP by 19%, and the traceless dipoles of 6 defects in Si and diamond by 26%, with every clear sign right. Most of those levels' shifts are largely the band's own. No other host was checked, and so no oxide or nitride.", "definitions": "Strain and stress are positive in tension. The conventional cell's a lies along x and its b in the plane of x and y, and tensors are listed as xx, yy, zz, yz, xz and xy. The elastic dipole is minus the formation energy's slope in the strain, with the atoms' chemical potentials fixed. The relaxation volume is that energy's slope in the pressure, where 1 Å³ is 6.24 meV/GPa. It's the crystal's change of volume at a fixed number of sites. An atom's listed neighbours are only its nearest, and may leave out bonds that are over about a tenth longer. A charged defect's values depend on where its electrons go, and have the Fermi level tied to the valence band's top unless they name the conduction band. Where a strain splits either edge, dipoles and slopes take its mean, while the series takes the highest valence state and the lowest conduction one. Under biaxial strain the crystal is a film on the named plane with a free face, and under uniaxial stress a bar along the named direction with free sides, both by linear elasticity. The values hold only for the printed form and its copies under the host's symmetry. Any form on an unlike site or along an unlike bond wasn't strained, though it can lie close in energy and have slopes of the other sign.", "notes": ["By the search it can also take the charge -2, at which it wasn't strained.", "All the methods share a supercell and k-point that needn't have the host's symmetry. Where an unpaired electron has nearly equal orbitals to choose from, that can pick one or turn the dipole.", "r²SCAN has no value for the charge +1, since a carrier spread over the supercell."], "host_crystal": {"space_group": "P2_1/c", "a_b_c_Å": {"HSE06": [5.127, 5.174, 5.302], "DD-r²SCAN": [5.102, 5.164, 5.274], "r²SCAN": [5.113, 5.182, 5.295], "HSEsol": [5.083, 5.153, 5.247]}, "β_in_HSE06_degrees": 99.6, "volume_per_atom_Å3": {"HSE06": 11.56, "DD-r²SCAN": 11.42, "r²SCAN": 11.53, "HSEsol": 11.3}, "bulk_modulus_GPa": {"HSE06": 209, "DD-r²SCAN": 202, "r²SCAN": 195, "HSEsol": 197}, "elastic_constants_in_HSE06_GPa": {"C11": 358, "C12": 180, "C13": 107, "C15": 45, "C22": 421, "C23": 174, "C25": -9, "C33": 305, "C35": 2, "C44": 97, "C46": -11, "C55": 101, "C66": 141}, "band_gap_eV": {"HSE06": 5.72, "DD-r²SCAN": 6.59, "r²SCAN": 4.59, "HSEsol": 5.64}, "gap_under_pressure_meV_per_GPa": {"HSE06": 0.4, "DD-r²SCAN": 7.8, "r²SCAN": 5.4, "HSEsol": 11.3}, "dipole_to_add_per_unit_charge_for_the_conduction_band_in_HSE06_eV": [0.9, 1.7, -2.1, 0.0, -2.7, 0.0]}, "states": [{"charge": 1, "net_spin_μB": 1, "structure_in_HSE06": {"point_group_within_0.04_Å": "1", "in_words": "One Lu has 7 O at 2.14 to 2.33 Å, and lies on a site of Hf, which in the perfect crystal has 7 neighbours at a mean 2.15 Å. One Nb has 7 O at 1.89 to 2.24 Å, and lies on a site of Hf, which in the perfect crystal has 7 neighbours at a mean 2.15 Å. The largest moments, in μB, are 0.75 on O.", "nearest_atoms_Å": ["Lu -1.44 -1.34 0.20", "Nb 1.43 1.34 -0.20", "O -0.13 0.32 -0.44", "O 0.33 2.77 0.47", "O 0.76 1.95 -2.05", "O 2.08 -0.11 1.15", "O 2.98 2.39 -1.13", "O 0.38 -2.40 0.58", "O -2.15 -2.82 -1.25", "O 2.56 2.33 1.41", "O 2.53 -0.20 -1.40", "O -2.57 -2.85 1.46", "O -3.01 -0.11 1.29", "O -2.55 -0.20 -1.44", "O -0.60 -0.56 2.21"]}, "Bader_charges_and_volumes_in_HSE06": "Lu +2.25 e and 11.3 Å³; Nb +2.94 e and 8.9 Å³; the perfect host's Hf +2.77 e and 9.8 Å³; the perfect host's O -1.39 e and 12.5 Å³", "elastic_dipole_eV": {"HSE06": [1.6, 3.1, 2.6, 0.8, 0.4, -0.7], "DD-r²SCAN": [1.0, 3.5, 1.6, 0.8, 0.6, -1.2], "HSEsol": [0.0, 2.3, 0.1, 0.3, 0.6, -0.7]}, "relaxation_volume_Å3": {"HSE06": 1.7, "DD-r²SCAN": 1.0, "HSEsol": 0.0}, "relaxation_volume_with_the_Fermi_level_at_the_conduction_band_Å3": {"HSE06": 1.7, "DD-r²SCAN": 2.3, "HSEsol": 1.8}, "slopes_of_the_formation_energy": {"meV_per_%_of_biaxial_strain": {"(0 0 1)": {"HSE06": -22, "DD-r²SCAN": -28, "HSEsol": -21}}, "meV_per_%_of_strain_under_uniaxial_stress": {"[1 0 0]": {"HSE06": 1, "DD-r²SCAN": 8, "HSEsol": 12}}}}, {"charge": 0, "net_spin_μB": 0, "structure_in_HSE06": {"point_group_within_0.1_Å": "1", "in_words": "One Lu has 7 O at 2.13 to 2.31 Å, and lies on a site of Hf, which in the perfect crystal has 7 neighbours at a mean 2.15 Å. One Nb has 7 O at 1.88 to 2.25 Å, and lies on a site of Hf, which in the perfect crystal has 7 neighbours at a mean 2.15 Å.", "nearest_atoms_Å": ["Lu -1.44 -1.33 0.22", "Nb 1.44 1.33 -0.22", "O -0.12 0.30 -0.51", "O 0.33 2.75 0.45", "O 2.10 -0.10 1.12", "O 0.76 1.95 -2.08", "O 2.98 2.38 -1.15", "O 0.37 -2.41 0.53", "O -2.14 -2.83 -1.26", "O 2.57 2.33 1.40", "O -0.66 -0.60 2.17", "O 2.54 -0.23 -1.43", "O -3.07 -0.13 1.24", "O -2.59 -2.89 1.44", "O -2.55 -0.21 -1.47"]}, "Bader_charges_and_volumes_in_HSE06": "Lu +2.24 e and 11.2 Å³; Nb +2.94 e and 8.9 Å³", "elastic_dipole_eV": {"HSE06": [1.6, 1.7, 1.9, 0.3, 0.2, 2.1], "DD-r²SCAN": [1.5, 1.8, 1.6, 0.2, 0.3, 2.2], "r²SCAN": [1.7, 2.0, 1.7, 0.3, 0.3, 1.9], "HSEsol": [1.2, 1.5, 1.2, 0.1, 0.2, 2.1]}, "relaxation_volume_Å3": {"HSE06": 1.3, "DD-r²SCAN": 1.2, "r²SCAN": 1.3, "HSEsol": 0.9}, "slopes_of_the_formation_energy": {"meV_per_%_of_biaxial_strain": {"(0 0 1)": {"HSE06": -15, "DD-r²SCAN": -17, "r²SCAN": -20, "HSEsol": -15}}, "meV_per_%_of_strain_under_uniaxial_stress": {"[1 0 0]": {"HSE06": -6, "DD-r²SCAN": -5, "r²SCAN": -6, "HSEsol": -4}}}}, {"charge": -1, "net_spin_μB": 1, "structure_in_HSE06": {"point_group_within_0.04_Å": "1", "in_words": "One Lu has 7 O at 2.14 to 2.34 Å, and lies on a site of Hf, which in the perfect crystal has 7 neighbours at a mean 2.15 Å. One Nb has 3 O at 2.00 to 2.02 Å and 4 O at 2.17 to 2.26 Å, and lies on a site of Hf, which in the perfect crystal has 7 neighbours at a mean 2.15 Å. The largest moments, in μB, are 0.77 on Nb.", "nearest_atoms_Å": ["Lu -1.23 0.22 -1.08", "Nb 1.22 -0.22 1.07", "O 0.62 -0.84 -0.73", "O 0.05 -1.67 1.83", "O -0.43 0.93 0.89", "O -0.03 1.81 -1.85", "O 1.86 1.28 2.51", "O 2.88 -1.31 0.11", "O -1.94 -1.29 -2.56", "O 2.34 -1.22 2.71", "O 2.33 1.36 -0.11", "O -2.86 1.40 -0.05", "O -2.38 -1.36 0.14", "O -2.41 1.32 -2.78"]}, "Bader_charges_and_volumes_in_HSE06": "Lu +2.24 e and 11.2 Å³; Nb +2.56 e and 10.3 Å³", "elastic_dipole_eV": {"HSE06": [7.4, 3.7, 2.3, -0.4, -1.0, 0.3], "DD-r²SCAN": [8.2, 4.0, 3.5, -0.5, -1.2, 0.3], "r²SCAN": [7.6, 3.7, 3.0, -0.5, -1.2, 0.2], "HSEsol": [8.0, 3.2, 3.8, -0.5, -1.3, 0.2]}, "relaxation_volume_Å3": {"HSE06": 3.6, "DD-r²SCAN": 4.6, "r²SCAN": 4.3, "HSEsol": 4.9}, "relaxation_volume_with_the_Fermi_level_at_the_conduction_band_Å3": {"HSE06": 3.6, "DD-r²SCAN": 3.4, "r²SCAN": 3.5, "HSEsol": 3.0}, "slopes_of_the_formation_energy": {"meV_per_%_of_biaxial_strain": {"(0 0 1)": {"HSE06": -93, "DD-r²SCAN": -92, "r²SCAN": -88, "HSEsol": -80}}, "meV_per_%_of_strain_under_uniaxial_stress": {"[1 0 0]": {"HSE06": -61, "DD-r²SCAN": -70, "r²SCAN": -65, "HSEsol": -71}}}}], "levels": [{"transition": "(+1/0)", "above_the_valence_band_eV": {"HSE06": 0.29, "DD-r²SCAN": 0.77, "HSEsol": 0.24}, "growth_of_its_distance_from_the_valence_band_meV_per_GPa": {"HSE06": -2, "DD-r²SCAN": 1, "HSEsol": 6}, "growth_of_its_distance_from_the_conduction_band_meV_per_GPa": {"HSE06": 3, "DD-r²SCAN": 7, "HSEsol": 5}}, {"transition": "(0/-1)", "notes": ["These charges' lowest forms are different centres, on unlike sites, along unlike axes or with their parts exchanged. So this level and its shifts hold only if the defect can move from one to the other."], "above_the_valence_band_eV": {"HSE06": 4.01, "DD-r²SCAN": 4.42, "r²SCAN": 3.4, "HSEsol": 4.11}, "growth_of_its_distance_from_the_valence_band_meV_per_GPa": {"HSE06": 14, "DD-r²SCAN": 21, "r²SCAN": 19, "HSEsol": 24}, "growth_of_its_distance_from_the_conduction_band_meV_per_GPa": {"HSE06": -14, "DD-r²SCAN": -14, "r²SCAN": -13, "HSEsol": -13}}], "agreement_of_the_methods": "Each of the defect's volumes and slopes has 3 to 4 methods. Of the 14 that aren't close to zero, they differ on the sign of 1 (the shift of (+1/0) from the valence band), and their range is a median 26% of the largest size. They differ on the order of the charges' volumes. With r²SCAN in VASP at 600 eV, on the same lattice, elastic constants and k-points, the relaxation volume of the charge 0 is 2.0 Å³ against 1.3, which differs by 6% of the host's volume per atom. Its dipole's components change by up to 0.9 eV and its principal values by 0.9, of at most 3.9.", "series_in_HSE06": {"hydrostatic_pressure": {"volume_change_%": [-1.5, 0.0, 1.5], "pressure_GPa": [3.05, 0.0, -3.16], "band_gap_eV": [5.732, 5.718, 5.723], "charge_+1": {"change_in_formation_energy_meV": [18, 0, -44], "the_same_at_the_conduction_band_meV": [32, 0, -39], "mean_distance_from_Lu_to_its_7_nearest_O_Å": [2.232, 2.242, 2.253], "mean_distance_from_Nb_to_its_5_nearest_O_Å": [2.008, 2.01, 2.012]}, "charge_0": {"change_in_formation_energy_meV": [21, 0, -28], "mean_distance_from_Lu_to_its_7_nearest_O_Å": [2.227, 2.238, 2.25], "mean_distance_from_Nb_to_its_5_nearest_O_Å": [2.005, 2.006, 2.006]}, "charge_-1": {"change_in_formation_energy_meV": [78, 0, -65], "mean_distance_from_Lu_to_its_7_nearest_O_Å": [2.229, 2.24, 2.251], "mean_distance_from_Nb_to_its_6_nearest_O_Å": [2.099, 2.106, 2.113]}, "(+1/0)_above_the_valence_band_eV": [0.295, 0.293, 0.308], "(0/-1)_between_different_centres_above_the_valence_band_eV": [4.072, 4.015, 3.978]}, "biaxial_strain_on_(0 0 1)": {"strain_%": [-2.0, -1.0, 0.0, 1.0, 2.0], "stress_GPa": [-8.91, -4.41, 0.0, 4.24, 8.28], "volume_change_per_unit_strain": 1.08, "band_gap_eV": [5.882, 5.782, 5.718, 5.67, 5.63], "rise_of_the_valence_top_beyond_its_mean_slope_meV": [-37, -8, 0, -7, -28], "charge_+1": {"change_in_formation_energy_meV": [-7, 10, 0, -32, -84], "the_same_at_the_conduction_band_meV": [157, 74, 0, -80, -172], "mean_distance_from_Lu_to_its_7_nearest_O_Å": [2.224, 2.233, 2.242, 2.251, 2.26], "mean_distance_from_Nb_to_its_5_nearest_O_Å": [1.992, 2.002, 2.01, 2.017, 2.024]}, "charge_0": {"change_in_formation_energy_meV": [15, 12, 0, -19, -46], "mean_distance_from_Lu_to_its_7_nearest_O_Å": [2.219, 2.228, 2.238, 2.248, 2.258], "mean_distance_from_Nb_to_its_5_nearest_O_Å": [1.989, 1.998, 2.006, 2.013, 2.018]}, "charge_-1": {"change_in_formation_energy_meV": [199, 96, 0, -90, -176], "mean_distance_from_Lu_to_its_7_nearest_O_Å": [2.223, 2.231, 2.24, 2.249, 2.258], "mean_distance_from_Nb_to_its_6_nearest_O_Å": [2.093, 2.099, 2.106, 2.113, 2.12]}, "(+1/0)_above_the_valence_band_eV": [0.315, 0.294, 0.293, 0.305, 0.33], "(0/-1)_between_different_centres_above_the_valence_band_eV": [4.198, 4.098, 4.015, 3.944, 3.884]}, "uniaxial_stress_along_[1 0 0]": {"strain_%": [-1.0, 0.0, 1.0], "stress_GPa": [-2.48, 0.0, 2.59], "volume_change_per_unit_strain": 0.49, "band_gap_eV": [5.737, 5.718, 5.7], "charge_+1": {"change_in_formation_energy_meV": [-5, 0, -4], "the_same_at_the_conduction_band_meV": [14, 0, -22], "mean_distance_from_Lu_to_its_7_nearest_O_Å": [2.239, 2.242, 2.244], "mean_distance_from_Nb_to_its_5_nearest_O_Å": [2.009, 2.01, 2.011]}, "charge_0": {"change_in_formation_energy_meV": [4, 0, -7], "mean_distance_from_Lu_to_its_7_nearest_O_Å": [2.235, 2.238, 2.241], "mean_distance_from_Nb_to_its_5_nearest_O_Å": [2.005, 2.006, 2.007]}, "charge_-1": {"change_in_formation_energy_meV": [61, 0, -62], "mean_distance_from_Lu_to_its_7_nearest_O_Å": [2.237, 2.24, 2.242], "mean_distance_from_Nb_to_its_6_nearest_O_Å": [2.104, 2.106, 2.108]}, "(+1/0)_above_the_valence_band_eV": [0.302, 0.293, 0.29], "(0/-1)_between_different_centres_above_the_valence_band_eV": [4.071, 4.015, 3.959]}}, "run_times": ["HSE06 relaxation and search for lower states of the perfect supercell, in our DFT code (144 atoms): 42 s on one H200.", "HSE06 relaxation and search for lower states, in our DFT code, 3 runs (144 atoms): 43 to 70 s each on one H100.", "HSE06 relaxations and searches for lower states under strain of the perfect supercell, in our DFT code, 2 runs (144 atoms): 76 to 92 s each on one H200.", "HSE06 relaxations and searches for lower states under strain of the perfect supercell, in our DFT code (144 atoms): 138 s on one H100.", "HSE06 relaxations and searches for lower states under strain, in our DFT code, 3 runs (144 atoms): 288 to 506 s each on one H100.", "DD-r²SCAN relaxation and search for lower states of the perfect supercell, in our DFT code (144 atoms): 56 s on one H200.", "DD-r²SCAN relaxation and search for lower states, in our DFT code, 3 runs (144 atoms): 66 to 90 s each on one H100.", "r²SCAN relaxation and search for lower states of the perfect supercell, in our DFT code (144 atoms): 178 s on 16 vCPUs (AMD EPYC).", "r²SCAN relaxation and search for lower states, in our DFT code, 3 runs (144 atoms): 205 to 536 s each on 16 vCPUs (AMD EPYC 9755, Intel Xeon 6975P-C).", "HSEsol relaxation and search for lower states of the perfect supercell, in our DFT code (144 atoms): 58 s on one H100.", "HSEsol relaxation and search for lower states, in our DFT code, 3 runs (144 atoms): 77 to 88 s each on one H100."]}